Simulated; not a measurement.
{"formula": "RbYTe2O8", "space_group": "C2/c", "property": "band gap", "method": {"name": "HSE06, without phonons or spin–orbit coupling, but for the values that name the coupling", "program": "dft", "known_error": "In our tests on 150 semiconductors to which it gave 1 to 4 eV, HSE06 missed the measured gap by 0.3 eV on average, and was up to about 1 eV too narrow in ionic ones."}, "notes": ["HSE06's band edges were sought on its k-mesh, at points where the ground state's bands lie at or near their edges, and where its own levels pointed to a narrower gap. So a place that symmetry doesn't fix is usually taken from those bands, and is only rough.", "The change that spin–orbit coupling makes to the gap is from HSE06 made self-consistent with it.", "Coordinates of k are in the reciprocal axes of the conventional cell."], "values": {"band_gap_eV": 3.89, "gap_type": "indirect, but nearly direct", "valence_top_at": "near k = (0.42, 0, −0.17)", "conduction_bottom_at": "Γ", "least_direct_gap_eV": 3.91, "least_direct_gap_at": "Γ", "band_gap_with_spin_orbit_eV": 3.9, "least_direct_gap_with_spin_orbit_eV": 3.91}, "structure": {"cell": {"a": 10.618, "b": 10.719, "c": 7.262, "beta": 129.34}, "sites": [["Rb", "4e", 0, 0.1996, 0.25], ["Y", "4e", 0, 0.786, 0.25], ["Te", "8f", 0.1919, 0.489, 0.6985], ["O", "8f", 0.0219, 0.3912, 0.9681], ["O", "8f", 0.1268, 0.083, 0.6856], ["O", "8f", 0.1829, 0.4295, 0.4331], ["O", "8f", 0.2225, 0.1612, 0.1379]], "relaxed_in": "r²SCAN", "starting_structure": "a guess, made by putting other elements into another crystal's structure, and relaxing or resizing it with learned potentials"}, "ground_state": {"method": "r²SCAN", "program": "dft", "energy_above_hull_meV_per_atom": 0, "band_gap_eV": 2.78, "band_gap_with_spin_orbit_eV": 2.79, "magnetic_order": "none"}, "notes_on_the_results": {"notes": ["At their nearest, the two edges' k-points lie 0.25 Å⁻¹ apart."]}, "run_times": {"this_property": ["HSE06 single point with band energies, 2 runs (24 atoms): 17 s (16 k-points, bands at 1 k-point) and 50 s (32 k-points, bands at 3 k-points) on 16 vCPUs (Intel Xeon).", "HSE06+SOC single point with band energies (24 atoms, 16 k-points, bands at 1 k-point): 69 s on 32 vCPUs (Intel Xeon).", "Together these used 55 vCPU-minutes."]}}